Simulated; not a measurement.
{"formula": "CaBi6O4(AsO4)4", "space_group": "P-1", "property": "orbital make-up of the electronic states", "method": {"name": "r²SCAN, with Löwdin's projections of the states", "program": "our DFT code", "known_error": "In our tests on 61 crystals, our DFT code and VASP agreed within 0.05 eV on a centre and 1 point on a share nine times in ten, but another choice of orbitals often changes a share by 10 to 60% of itself, and typically moves a centre by 0.1 eV, or by 0.3 for an early metal's d and 0.7 for a metal's p."}, "notes": ["Our DFT code projects the states on free atoms' orbitals, made orthogonal by Löwdin's method, and our own script averages over energy, so counts and shares are approximate.", "A shell's centre is the mean energy of the middle 80% of its filled states, over all its element's atoms, and its marks are the means around their 10% and 90% points. Its count includes its share of the bonds, so a formally empty shell has one too.", "What a shell has below the lowest energy that is counted, as in the 2s bands of N, O and F, is left out, so its count can be short.", "Energies are from the valence-band top, and states are counted down to −12 eV, or −17 for Bi 6s and As 4s. A shell may have gaps between its marks, so its centre is a mean and needn't be a level. Weight in a distant band can pull a mark far out, and the centre too.", "The shares of the highest filled and the lowest empty state are means over any states that are degenerate with them. Those within 0.3 eV can differ, since a flatter band nearby can outweigh that state.", "The rest of the states lies in shells that aren't named, such as most elements' outer s, or in no orbital, as between the atoms. Most metals' empty p shells aren't projected on, so their neighbours' counts and shares take in part of that weight.", "The empty d shell of Ca is projected on for the shares, and not for the counts.", "The d shell of Ca is wide enough to take in part of the neighbours' states, so its weight in the filled states can be too high.", "These states are calculated without spin–orbit coupling, which would split Bi 6p.", "The remaining notes are on the crystal's structure and ground state.", "With spin–orbit coupling a gap in r²SCAN is usually too narrow, so it needn't be nearer the real one than the gap without."], "caution": "The crystal's structure or ground state is in some doubt; see the notes after the results.", "structure": {"cell": {"a": 7.041, "b": 7.802, "c": 9.405, "alpha": 106.42, "beta": 94.59, "gamma": 112.38}, "sites": [["Ca", "1a", 0, 0, 0], ["Bi", "2i", 0.1939, 0.7103, 0.6722], ["Bi", "2i", 0.3428, 0.131, 0.5168], ["Bi", "2i", 0.4308, 0.7921, 0.0769], ["As", "2i", 0.0522, 0.2696, 0.763], ["As", "2i", 0.34, 0.3892, 0.2536], ["O", "2i", 0.0659, 0.8077, 0.4224], ["O", "2i", 0.1058, 0.2267, 0.2669], ["O", "2i", 0.1141, 0.831, 0.1335], ["O", "2i", 0.1565, 0.5185, 0.8346], ["O", "2i", 0.2396, 0.1817, 0.7572], ["O", "2i", 0.3295, 0.9084, 0.8966], ["O", "2i", 0.3401, 0.2985, 0.0675], ["O", "2i", 0.3524, 0.6192, 0.3065], ["O", "2i", 0.4504, 0.9711, 0.6335], ["O", "2i", 0.4601, 0.6123, 0.6351]], "relaxed_in": "r²SCAN", "starting_structure": "a guess, made by putting other elements into another crystal's structure, and relaxing or resizing it with learned potentials"}, "values": {"filled_shells": {"Bi 6s": {"electrons_per_atom": 1.8, "centre_eV": -7.74, "lower_mark_eV": -9.9, "upper_mark_eV": -0.6}, "Bi 6p": {"electrons_per_atom": 1.3, "centre_eV": -3.37, "lower_mark_eV": -5.8, "upper_mark_eV": -1.1}, "As 4s": {"electrons_per_atom": 0.5, "centre_eV": -8.28, "lower_mark_eV": -9.7, "upper_mark_eV": -6.8}, "As 4p": {"electrons_per_atom": 1.2, "centre_eV": -4.66, "lower_mark_eV": -5.6, "upper_mark_eV": -2.7}, "O 2p": {"electrons_per_atom": 5.0, "centre_eV": -2.38, "lower_mark_eV": -5.9, "upper_mark_eV": -0.6}}, "shares_within_0.3_eV_of_the_valence_band_top_percent": {"O 2p": 77, "Bi 6s": 15, "Bi 6p": 5, "the rest": 2}, "shares_within_0.3_eV_of_the_conduction_band_bottom_percent": {"Bi 6p": 60, "O 2p": 15, "As 4s": 5, "Bi 6s": 2, "As 4p": 1, "Ca 3d": 1, "the rest": 16}, "shares_of_the_highest_filled_state_percent": {"O 2p": 78, "Bi 6s": 16, "Bi 6p": 5, "the rest": 2}, "shares_of_the_lowest_empty_state_percent": {"Bi 6p": 58, "O 2p": 14, "As 4s": 9, "As 4p": 1, "the rest": 18}}, "ground_state": {"method": "r²SCAN", "program": "our DFT code", "energy_above_hull_meV_per_atom": 0, "magnetic_order": "none"}, "notes_on_the_results": {"notes": ["The remaining notes are on the crystal's structure and ground state.", "The ground state's band edges weren't searched for again with spin–orbit coupling, so its gap with that may be too wide.", "Without spin–orbit coupling, a wide gap in r²SCAN of an oxide of Bi is typically within about 10% of the measured edge of absorption."]}, "run_times": {"this_property": ["Our DFT code, r²SCAN single point with density of states, 2 runs (31 atoms, 48 k-points, 504-point k-mesh for the density of states): 2.3 to 2.4 min each on 16 vCPUs (AMD EPYC).", "Of these, the runs added for the analysis of the shells (methods run: r²SCAN) used 36 vCPU-minutes.", "Of these, the runs added for the analysis of the band edges (methods run: r²SCAN) used 38 vCPU-minutes.", "A calculation may also rest on runs that weren't added for it."]}}